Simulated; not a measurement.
{"formula": "Ca2ZnSb2", "space_group": "Ibam", "property": "plasma frequency and Fermi velocity", "method": {"name": "r²SCAN+rVV10", "program": "The DFT code and BoltzTraP2 26.3.1", "known_error": "In our tests on 28 metals, its plasma frequencies missed the measured ones by 13% in the median and were mostly too high, most of all in the magnets Fe and FeSn, at 1.7 and 2.6 times the measured."}, "notes": ["BoltzTraP2 interpolated the bands from 308 irreducible k-points. The sums over the Fermi surface are at 300 K, without spin–orbit coupling. The plasma frequency is Drude's, unscreened. All electrons are taken to have one mean free path λ, which isn't calculated. Correlations that make electrons heavier are left out."], "caution": "Some of these results are doubtful; see the notes after them.", "values": {"plasma_frequency_eV": 0.57, "rms_fermi_velocity_1e5_m_per_s": 2.85, "resistivity_times_mean_free_path_1e-16_ohm_m2": 436, "lowest_plasma_frequency_eV": 0.54, "highest_plasma_frequency_eV": 0.64, "resistivity_times_mean_free_path_along_best_axis_1e-16_ohm_m2": 368, "resistivity_times_mean_free_path_along_worst_axis_1e-16_ohm_m2": 480}, "structure": {"cell": {"a": 6.627, "b": 12.993, "c": 6.485}, "sites": [["Ca", "8j", 0.2046, 0.3644, 0], ["Zn", "4a", 0, 0, 0.25], ["Sb", "8j", 0.2257, 0.1208, 0]], "relaxed_in": "r²SCAN+rVV10", "starting_structure": "a guess, made by putting other elements into another crystal's structure, and relaxing or resizing it with learned potentials"}, "ground_state": {"method": "r²SCAN+rVV10", "program": "dft", "energy_above_hull_meV_per_atom": 13, "magnetic_order": "none"}, "notes_on_the_results": {"notes": ["The plasma frequency is 0.64 eV along b, 0.54 along a and 0.54 along c, with a root mean square of 0.57. On their own k-mesh, these sums have 0.043 states per eV and atom at the Fermi level.", "The resistivity times λ is 368 × 10⁻¹⁶ Ω m² along b, 480 along c and 480 along a, with a harmonic mean of 436.", "In this method it has few carriers, whose number rests on a slight overlap of the bands, so these figures are only rough.", "The remaining notes are on the crystal's structure and ground state.", "The crystal lies 13 meV per atom above another structure of this formula, one built by analogy with a form of Ca₂CdSb₂, in space group Pnma.", "The ground state's bands, in r²SCAN+rVV10, touch or overlap only slightly, and that functional can close a real gap."]}, "run_times": {"this_property": ["r²SCAN+rVV10 single point with band energies, 5 runs (10 atoms, 144 k-points): from 9 s (bands at 48 k-points) to 17 s (bands at 320 k-points) on 16 vCPUs (AMD EPYC), summing to 70 s.", "BoltzTraP2, band interpolation and Boltzmann transport, 3 runs (10 atoms, 4 bands): from 2 s (48 irreducible k-points) to 2 s (308 irreducible k-points) on 4 vCPUs (Intel Xeon), summing to 6 s.", "Together these used 19 vCPU-minutes."]}}